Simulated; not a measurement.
{"material": "P6₃/mcm Ti₅Si₃(10-10) on R-3c AlF₃(01-12)", "family": "metals on semiconductors and insulators", "design": {"substrate": "AlF3", "film": "Ti5Si3", "fit": 1}, "method": "One abrupt interface between two stoichiometric slabs in vacuum, at 0 K, with the film strained to the substrate. Indices are on the axes of each space group's standard setting. Each crystal was relaxed beforehand in r²SCAN+rVV10 in VASP. The learned potential PET-MAD ranked its faces and endings, and with D3 chose the arrangement, and but for magnetic metals and some other magnets set the film's thinning and inner displacements and each slab's far face, which DFT holds as they are. r²SCAN+rVV10 in our DFT code (PAW, 480 eV, dipole correction) relaxed up to 6 Å on each side of the interface, and the same atoms of each slab alone, for up to three pairs of endings. The values are those of the pair with the highest work of separation less the cost of its two cuts, which is the potential's less what the bare slabs gain in DFT. Band edges are those of the unstrained bulk crystals in HSE06, plus any spin–orbit shift from r²SCAN in VASP, lined up by the atoms' potentials in each slab's middle, and followed to the interface along any field there.", "check_against_measurements": {"summary": "The barriers were compared with published measurements on 249 pairs, whatever face was measured and with a pair's two barriers related by its measured gap, and were 0.45 eV off for electrons and 0.53 for holes (root mean square), with the largest misses on wide gaps. Their differences between two substrates under one metal beat predicting none, though for electrons only narrowly without the gaps of over 5 eV, but those between two metals on one substrate didn't: they were 0.44 eV off against 0.38, though 70% of those measured at 0.2 eV or more had the right sign. The works were compared with those of 62 pairs, mostly from liquid drops on ceramics or glass and then raised by 28% (the median by which the solid metals' calculated surface energies exceed their liquids' measured surface tensions), and were 0.76 J/m² too high on average, most of all on nitrides, SiC and diamond, and their differences were worse than predicting none (1.04 against 0.54 J/m²). The dipole is unchecked. Where two metals' barriers were calculated to differ by 0.65 eV or more, the measured difference was typically a third of that, so a ranking of metals is the calculation's, and may not hold in real contacts. The 25 electron barriers that were calculated at 0.6 eV or less, with 1.5 eV or more for holes, were 0.5 eV too low on average. About a fifth of the library was added after this comparison: most of its magnets, ordered alloys and semimetals, every crystal of over 24 atoms, and those with Pr, Nd or a noble gas. Eleven electron barriers with those metals, seven of them Cr's, were then 0.77 eV off, or 0.43 without Cr on BN, which was 2.2 eV too low. Three more were stopped unfinished.", "properties": {"electron barrier": {"bar": "missed, with an error in a change of substrate of 0.63 eV, against a bar of 0.40 and 1.31 for predicting no change", "least_change_taken_as_resolved": "0.65 eV"}, "hole barrier": {"bar": "missed, with an error in a change of substrate of 0.80 eV, against a bar of 0.40 and 1.71 for predicting no change", "least_change_taken_as_resolved": "0.8 eV"}}, "failed": {"a barrier's change between two metals on one substrate": "an error of 0.44 eV, against a bar of 0.40 and 0.38 for predicting no change", "work of separation": "an error in a change of 1.04 J/m², against a bar of 0.45 and 0.54 for predicting no change"}}, "known_limit": "Against measurements of liquid metals on crystals with a gap, this method's works of separation did worse than predicting no change. They are those of ideal, clean faces, and can be many times the measured ones, above all on diamond, SiC and nitrides. Our DFT code often warns that a k-mesh, which is shifted off Γ, lacks the crystal's symmetry. For 107 bulk crystals with that warning, the HSE06 gaps were within 0.1 eV of VASP's. Its effect on the slabs is untested.", "warnings": ["Nothing tests how far the two crystals would react in time, or whether this interface could be grown. Other faces, endings or oxygen contents can give very different values."], "caution": "Some of these results are doubtful; see the notes after them.", "substrate": {"formula": "AlF3", "space_group": "R-3c", "lattice_lengths_A": [4.795, 4.795, 12.48], "face": "(01-12)", "cells_in_the_ending": 1, "outer_planes_before_relaxing": "F, F₂ at 1.4 Å, Al₂ at 1.7 Å, F₂ at 2.1 Å (the cut goes through a plane of F₂, and leaves it partly filled, with F)", "on_the_relaxed_bare_face": "each element's outermost atom lies at a depth of 0.0 Å for F and 1.6 Å for Al", "hse06_gap_eV": 10.75, "r2scan_rvv10_gap_without_spin_orbit_coupling_eV": 9.22, "spin_orbit_coupling_included": false, "bare_ionisation_energy_eV": 13.58, "bare_electron_affinity_eV": 2.83}, "film": {"formula": "Ti5Si3", "space_group": "P6_3/mcm", "lattice_lengths_A": [7.44, 7.44, 5.104], "face": "(10-10)", "cells_in_the_ending": 1, "outer_planes_before_relaxing": "Ti₂, Ti₂ at 0.5 Å, Si₂ at 0.9 Å, Si₂ at 2.3 Å", "on_the_relaxed_bare_face": "each element's outermost atom lies at a depth of 0.0 Å for Ti and 0.8 Å for Si", "note": "The lattice lengths are the unstrained crystal's, and the bare levels the strained film's.", "bare_work_function_eV": 4.01}, "fit": "2 cells of Ti₅Si₃(10-10) on 3 of AlF₃(01-12), with [0001] along [01-1-1], in 71.9 Å² and 208 atoms; the film is strained by −2.1% and −3.3% in the plane and +1.9% along its normal", "values": {"electron_barrier_eV": 3.25, "hole_barrier_eV": 7.49, "work_of_separation_J_per_m2": 1.25, "shortest_distance_across_A": 1.99, "interface_dipole_eV": -2.08}, "standard_errors": {}, "definitions": {"electron_barrier_eV": "The substrate's conduction edge less the Fermi level.", "hole_barrier_eV": "The Fermi level less the substrate's valence edge.", "work_of_separation_J_per_m2": "The energy to part the interface into two relaxed slabs, with the film still strained.", "shortest_distance_across_A": "The shortest distance between an atom of the substrate and one of the film.", "interface_dipole_eV": "How far joining raises the film's levels against the substrate's, from where a common vacuum level puts them."}, "search": ["the learned potential PET-MAD, with D3's dispersion, relaxed 30 placings of 3 pairs of endings, and has a work of separation of 1.24 J/m² for this one", "AlF₃ ends, before relaxing and in one cell of its face, in F, F₂ at 1.4 Å, Al₂ at 1.7 Å, F₂ at 2.1 Å (the cut goes through a plane of F₂, and leaves it partly filled, with F)", "Ti₅Si₃ ends, before relaxing and in one cell of its face, in Ti₂, Ti₂ at 0.5 Å, Si₂ at 0.9 Å, Si₂ at 2.3 Å"], "other_endings": ["in the same DFT with Ti₅Si₃ ending in Ti₂Si₂, Ti₂ at 1.6 Å, Ti₂ at 2.1 Å, Si₂ at 2.5 Å, which ranks 0.60 J/m² behind: electron barrier 2.12 eV, hole barrier 8.62 eV, dipole −0.97 eV and work of separation 0.66 J/m², with a bare work function of 3.98 eV for Ti₅Si₃ and Ti–F nearest across (its joined cell's furthest atom, of F, moved 0.83 Å)", "in the same DFT with Ti₅Si₃ ending in Si₂, Ti₂ at 0.4 Å, Ti₂ at 0.9 Å, Ti₂Si₂ at 2.5 Å, which ranks 0.71 J/m² behind: electron barrier 2.64 eV, hole barrier 8.11 eV, dipole −0.80 eV and work of separation 0.44 J/m², with a bare work function of 4.67 eV for Ti₅Si₃ and Ti–F nearest across (its joined cell's furthest atom, of F, moved 0.74 Å)"], "bonding": "shortest distance across 1.99 Å (Ti–F, the film's atom first); contacts within 1.17 times their covalent radii and 0.7 Å of both atoms' shortest: Ti–F 11.1 per nm² at 1.99–2.52 Å, Ti–Al 1.4 per nm² at 2.96 Å", "structure": {"cell_A": [[0.0, 4.997, 0.0], [-14.385, 0.0, 0.0], [0.0, 0.0, 48.0]], "symbols": "F F F Al Al F F F F F F Al Al F F F F F F Al Al F F F F F F Al Al F F F F F F Al Al F F F F F F Al Al F F F F F F Al Al F F F F F F Al Al F F F F F F Al Al F F F F F F Al Al F F F F F F Al Al F F F F F F Al Al F F F F F F Al Al F F F F F F Al Al F F F F F F Al Al F F F F F F Al Al F F F F F F Al Al F F F F F F Al Al F F F Ti Ti Si Si Ti Ti Ti Ti Si Si Si Si Ti Ti Ti Ti Ti Ti Si Si Ti Ti Ti Ti Si Si Si Si Ti Ti Ti Ti Ti Ti Si Si Ti Ti Ti Ti Si Si Si Si Ti Ti Ti Ti Ti Ti Si Si Ti Ti Ti Ti Si Si Si Si Ti Ti Ti Ti", "substrate_atoms": 144, "positions_from_the_learned_potential_A": [[-5.28, 1.12, 7.28], [-8.07, 2.05, 8.66], [-8.48, 4.5, 8.61], [-4.76, 0.99, 8.86], [-7.2, 3.46, 9.21], [-6.16, 4.88, 9.33], [-5.74, 2.48, 9.38], [-7.74, 3.39, 10.86], [-9.12, 0.88, 10.72], [-5.76, 4.3, 12.16], [-6.24, 1.81, 12.16], [-7.19, 3.29, 12.56], [-4.79, 0.79, 12.48], [-8.63, 2.27, 12.88], [-8.15, 4.77, 12.88], [-5.28, 0.69, 14.25], [-6.71, 3.19, 14.25], [-8.15, 1.61, 15.63], [-8.63, 4.11, 15.63], [-4.8, 0.59, 15.98], [-7.19, 3.09, 15.98], [-6.24, 4.57, 16.33], [-5.75, 2.07, 16.33], [-7.68, 2.99, 17.71], [-9.11, 0.49, 17.71], [-5.75, 3.91, 19.09], [-6.24, 1.41, 19.09], [-7.19, 2.89, 19.44], [-4.8, 0.4, 19.44], [-8.63, 1.88, 19.79], [-8.15, 4.38, 19.79], [-5.28, 0.3, 21.17], [-6.71, 2.8, 21.17], [-8.14, 1.19, 22.59], [-8.63, 3.71, 22.65], [-4.79, 0.18, 22.86], [-7.18, 2.68, 22.89], [-6.22, 4.16, 23.29], [-5.74, 1.66, 23.28], [-7.68, 2.49, 24.66], [-9.21, 0.16, 24.78], [-5.65, 3.46, 25.84], [-6.23, 0.9, 26.03], [-7.09, 2.47, 26.33], [-9.59, 4.93, 26.59], [-8.47, 1.44, 27.05], [-8.02, 3.94, 26.67], [-6.27, 2.55, 27.92], [-0.48, 1.12, 7.28], [-3.28, 2.05, 8.66], [-3.69, 4.5, 8.61], [-14.35, 0.99, 8.86], [-2.4, 3.46, 9.21], [-1.37, 4.88, 9.33], [-0.94, 2.48, 9.38], [-2.94, 3.39, 10.86], [-4.33, 0.88, 10.72], [-0.96, 4.3, 12.16], [-1.44, 1.81, 12.16], [-2.39, 3.29, 12.56], [-14.38, 0.79, 12.48], [-3.84, 2.27, 12.88], [-3.35, 4.77, 12.88], [-0.48, 0.69, 14.25], [-1.91, 3.19, 14.25], [-3.35, 1.61, 15.63], [-3.84, 4.11, 15.63], [-0.0, 0.59, 15.98], [-2.4, 3.09, 15.98], [-1.44, 4.57, 16.33], [-0.96, 2.07, 16.33], [-2.88, 2.99, 17.71], [-4.31, 0.49, 17.71], [-0.96, 3.91, 19.09], [-1.44, 1.41, 19.09], [-2.4, 2.89, 19.44], [-0.0, 0.4, 19.44], [-3.84, 1.88, 19.79], [-3.35, 4.38, 19.79], [-0.48, 0.3, 21.17], [-1.91, 2.8, 21.17], [-3.35, 1.2, 22.54], [-3.87, 3.68, 22.51], [-0.02, 0.2, 22.9], [-2.41, 2.7, 22.85], [-1.48, 4.19, 23.25], [-0.98, 1.69, 23.28], [-2.97, 2.64, 24.6], [-4.2, 0.08, 24.6], [-1.0, 3.48, 26.08], [-1.54, 0.92, 25.88], [-2.41, 2.42, 26.24], [-4.76, 4.93, 26.26], [-3.89, 1.43, 26.68], [-3.39, 3.88, 26.88], [-1.99, 2.11, 27.95], [-10.07, 1.12, 7.28], [-12.87, 2.05, 8.66], [-13.28, 4.5, 8.61], [-9.56, 0.99, 8.86], [-11.99, 3.46, 9.21], [-10.96, 4.88, 9.33], [-10.54, 2.48, 9.38], [-12.53, 3.39, 10.86], [-13.92, 0.88, 10.72], [-10.55, 4.3, 12.16], [-11.03, 1.81, 12.16], [-11.98, 3.29, 12.56], [-9.58, 0.79, 12.48], [-13.43, 2.27, 12.88], [-12.94, 4.77, 12.88], [-10.07, 0.69, 14.25], [-11.5, 3.19, 14.25], [-12.94, 1.61, 15.63], [-13.43, 4.11, 15.63], [-9.59, 0.59, 15.98], [-11.99, 3.09, 15.98], [-11.03, 4.57, 16.33], [-10.55, 2.07, 16.33], [-12.47, 2.99, 17.71], [-13.9, 0.49, 17.71], [-10.55, 3.91, 19.09], [-11.03, 1.41, 19.09], [-11.99, 2.89, 19.44], [-9.59, 0.4, 19.44], [-13.43, 1.88, 19.79], [-12.94, 4.38, 19.79], [-10.07, 0.3, 21.17], [-11.5, 2.8, 21.17], [-12.95, 1.2, 22.56], [-13.45, 3.7, 22.57], [-9.61, 0.2, 22.94], [-11.99, 2.69, 22.86], [-11.05, 4.18, 23.28], [-10.55, 1.69, 23.26], [-12.43, 2.56, 24.6], [-13.96, 0.09, 24.64], [-10.54, 3.45, 26.15], [-11.04, 1.05, 26.37], [-12.06, 2.53, 26.31], [-0.05, 0.03, 26.43], [-13.55, 1.61, 26.59], [-12.91, 4.1, 26.57], [-12.0, 2.7, 28.16], [-7.78, 3.1, 40.55], [-4.03, 0.61, 40.55], [-5.17, 3.11, 40.72], [-6.64, 0.61, 40.72], [-3.24, 3.1, 39.08], [-8.56, 0.61, 39.08], [-5.91, 4.35, 38.54], [-5.9, 1.85, 38.53], [-3.69, 0.6, 38.09], [-8.12, 3.11, 38.09], [-4.51, 3.11, 36.72], [-7.3, 0.61, 36.72], [-2.31, 4.36, 36.29], [-2.31, 1.86, 36.29], [-4.98, 0.61, 35.8], [-6.83, 3.1, 35.8], [-4.21, 3.1, 34.15], [-7.59, 0.61, 34.15], [-8.75, 3.11, 34.15], [-3.05, 0.61, 34.15], [-6.81, 3.1, 32.55], [-4.98, 0.59, 32.51], [-9.5, 4.36, 32.0], [-9.51, 1.86, 32.01], [-7.3, 0.61, 31.56], [-4.51, 3.09, 31.59], [-8.08, 3.1, 30.25], [-3.7, 0.59, 30.18], [-5.89, 4.34, 29.8], [-5.88, 1.83, 29.74], [-8.59, 0.57, 29.28], [-3.16, 3.13, 29.38], [-0.59, 3.1, 40.55], [-11.23, 0.61, 40.55], [-12.36, 3.11, 40.72], [-13.83, 0.61, 40.72], [-10.44, 3.1, 39.08], [-1.37, 0.61, 39.08], [-13.1, 4.35, 38.54], [-13.1, 1.85, 38.53], [-10.89, 0.6, 38.09], [-0.92, 3.11, 38.09], [-11.7, 3.11, 36.72], [-0.11, 0.61, 36.72], [-9.5, 4.36, 36.29], [-9.5, 1.86, 36.29], [-12.17, 0.61, 35.8], [-14.02, 3.1, 35.8], [-11.4, 3.11, 34.15], [-0.4, 0.6, 34.16], [-1.56, 3.1, 34.16], [-10.24, 0.61, 34.15], [-13.99, 3.1, 32.58], [-12.16, 0.62, 32.53], [-2.31, 4.36, 32.02], [-2.29, 1.85, 31.99], [-0.08, 0.57, 31.61], [-11.71, 3.13, 31.57], [-0.83, 3.15, 30.29], [-10.89, 0.6, 30.19], [-13.11, 4.38, 29.68], [-13.1, 1.82, 29.79], [-1.31, 0.65, 29.38], [-10.36, 3.2, 29.36]], "relaxed_positions_A": [[-5.28, 1.12, 7.28], [-8.07, 2.05, 8.66], [-8.48, 4.5, 8.61], [-4.76, 0.99, 8.86], [-7.2, 3.46, 9.21], [-6.16, 4.88, 9.33], [-5.74, 2.48, 9.38], [-7.74, 3.39, 10.86], [-9.12, 0.88, 10.72], [-5.76, 4.3, 12.16], [-6.24, 1.81, 12.16], [-7.19, 3.29, 12.56], [-4.79, 0.79, 12.48], [-8.63, 2.27, 12.88], [-8.15, 4.77, 12.88], [-5.28, 0.69, 14.25], [-6.71, 3.19, 14.25], [-8.15, 1.61, 15.63], [-8.63, 4.11, 15.63], [-4.8, 0.59, 15.98], [-7.19, 3.09, 15.98], [-6.24, 4.57, 16.33], [-5.75, 2.07, 16.33], [-7.68, 2.99, 17.71], [-9.11, 0.49, 17.71], [-5.75, 3.91, 19.09], [-6.24, 1.41, 19.09], [-7.19, 2.89, 19.44], [-4.8, 0.4, 19.44], [-8.63, 1.88, 19.79], [-8.15, 4.38, 19.79], [-5.28, 0.3, 21.17], [-6.71, 2.8, 21.17], [-8.15, 1.2, 22.56], [-8.65, 3.73, 22.61], [-4.8, 0.19, 22.91], [-7.2, 2.69, 22.9], [-6.25, 4.18, 23.24], [-5.76, 1.68, 23.24], [-7.72, 2.53, 24.62], [-9.22, 0.19, 24.76], [-5.68, 3.49, 25.77], [-6.28, 0.96, 25.91], [-7.09, 2.5, 26.29], [-9.58, 4.93, 26.58], [-8.48, 1.46, 27.01], [-8.03, 3.96, 26.6], [-6.26, 2.61, 27.87], [-0.48, 1.12, 7.28], [-3.28, 2.05, 8.66], [-3.69, 4.5, 8.61], [-14.35, 0.99, 8.86], [-2.4, 3.46, 9.21], [-1.37, 4.88, 9.33], [-0.94, 2.48, 9.38], [-2.94, 3.39, 10.86], [-4.33, 0.88, 10.72], [-0.96, 4.3, 12.16], [-1.44, 1.81, 12.16], [-2.39, 3.29, 12.56], [-14.38, 0.79, 12.48], [-3.84, 2.27, 12.88], [-3.35, 4.77, 12.88], [-0.48, 0.69, 14.25], [-1.91, 3.19, 14.25], [-3.35, 1.61, 15.63], [-3.84, 4.11, 15.63], [0.0, 0.59, 15.98], [-2.4, 3.09, 15.98], [-1.44, 4.57, 16.33], [-0.96, 2.07, 16.33], [-2.88, 2.99, 17.71], [-4.31, 0.49, 17.71], [-0.96, 3.91, 19.09], [-1.44, 1.41, 19.09], [-2.4, 2.89, 19.44], [0.0, 0.4, 19.44], [-3.84, 1.88, 19.79], [-3.35, 4.38, 19.79], [-0.48, 0.3, 21.17], [-1.91, 2.8, 21.17], [-3.35, 1.2, 22.54], [-3.86, 3.71, 22.51], [-0.02, 0.2, 22.92], [-2.42, 2.7, 22.87], [-1.48, 4.19, 23.22], [-0.98, 1.7, 23.25], [-2.94, 2.65, 24.59], [-4.27, 0.1, 24.63], [-1.0, 3.51, 26.08], [-1.52, 0.96, 25.9], [-2.43, 2.45, 26.25], [-4.85, 4.96, 26.39], [-3.91, 1.47, 26.64], [-3.39, 3.91, 26.85], [-2.02, 2.12, 27.96], [-10.07, 1.12, 7.28], [-12.87, 2.05, 8.66], [-13.28, 4.5, 8.61], [-9.56, 0.99, 8.86], [-11.99, 3.46, 9.21], [-10.96, 4.88, 9.33], [-10.54, 2.48, 9.38], [-12.53, 3.39, 10.86], [-13.92, 0.88, 10.72], [-10.55, 4.3, 12.16], [-11.03, 1.81, 12.16], [-11.98, 3.29, 12.56], [-9.58, 0.79, 12.48], [-13.43, 2.27, 12.88], [-12.94, 4.77, 12.88], [-10.07, 0.69, 14.25], [-11.5, 3.19, 14.25], [-12.94, 1.61, 15.63], [-13.43, 4.11, 15.63], [-9.59, 0.59, 15.98], [-11.99, 3.09, 15.98], [-11.03, 4.57, 16.33], [-10.55, 2.07, 16.33], [-12.47, 2.99, 17.71], [-13.9, 0.49, 17.71], [-10.55, 3.91, 19.09], [-11.03, 1.41, 19.09], [-11.99, 2.89, 19.44], [-9.59, 0.4, 19.44], [-13.43, 1.88, 19.79], [-12.94, 4.38, 19.79], [-10.07, 0.3, 21.17], [-11.5, 2.8, 21.17], [-12.96, 1.21, 22.54], [-13.45, 3.71, 22.55], [-9.6, 0.21, 22.95], [-12.0, 2.7, 22.87], [-11.05, 4.19, 23.25], [-10.54, 1.7, 23.23], [-12.44, 2.56, 24.59], [-13.99, 0.11, 24.64], [-10.53, 3.47, 26.07], [-11.01, 1.07, 26.33], [-12.04, 2.55, 26.29], [-0.04, 0.04, 26.48], [-13.51, 1.61, 26.58], [-12.9, 4.1, 26.52], [-11.95, 2.71, 28.14], [-7.75, 3.08, 40.59], [-4.0, 0.58, 40.59], [-5.14, 3.08, 40.76], [-6.6, 0.58, 40.76], [-3.21, 3.08, 39.12], [-8.53, 0.58, 39.12], [-5.87, 4.33, 38.58], [-5.87, 1.83, 38.58], [-3.66, 0.58, 38.13], [-8.08, 3.08, 38.13], [-4.47, 3.08, 36.76], [-7.27, 0.58, 36.76], [-2.27, 4.33, 36.33], [-2.27, 1.83, 36.33], [-4.94, 0.59, 35.84], [-6.8, 3.08, 35.84], [-4.18, 3.07, 34.16], [-7.56, 0.59, 34.16], [-8.71, 3.09, 34.18], [-3.02, 0.59, 34.19], [-6.77, 3.08, 32.56], [-4.95, 0.55, 32.56], [-9.46, 4.33, 32.0], [-9.46, 1.84, 32.03], [-7.24, 0.59, 31.56], [-4.49, 3.02, 31.58], [-8.03, 3.05, 30.25], [-3.68, 0.59, 30.24], [-5.85, 4.28, 29.71], [-5.85, 1.76, 29.62], [-8.56, 0.51, 29.31], [-3.12, 3.11, 29.41], [-0.55, 3.08, 40.59], [-11.19, 0.58, 40.59], [-12.33, 3.08, 40.76], [-13.8, 0.58, 40.76], [-10.4, 3.08, 39.12], [-1.34, 0.58, 39.12], [-13.07, 4.33, 38.58], [-13.06, 1.83, 38.58], [-10.85, 0.58, 38.13], [-0.89, 3.08, 38.13], [-11.66, 3.08, 36.76], [-0.08, 0.58, 36.76], [-9.47, 4.33, 36.33], [-9.47, 1.83, 36.33], [-12.14, 0.59, 35.84], [-13.99, 3.08, 35.84], [-11.36, 3.09, 34.17], [-0.37, 0.57, 34.18], [-1.54, 3.07, 34.2], [-10.2, 0.58, 34.18], [-13.95, 3.06, 32.63], [-12.14, 0.6, 32.57], [-2.3, 4.33, 32.05], [-2.24, 1.83, 32.02], [-0.04, 0.52, 31.62], [-11.68, 3.1, 31.59], [-0.78, 3.16, 30.35], [-10.88, 0.6, 30.24], [-13.08, 4.36, 29.64], [-13.07, 1.83, 29.76], [-1.27, 0.65, 29.39], [-10.36, 3.21, 29.4]], "largest_force_eV_per_A": 0.093}, "notes_on_the_results": {"warnings": ["AlF₃'s bare levels, and so the dipole, are those of its partly filled plane, and may be far from a real surface's. So may the line-up, where the crystals hardly bond."]}, "run_times": ["structure search with the learned potential PET-MAD and D3 (208 atoms): 880 s on 16 vCPUs (AMD EPYC).", "r²SCAN+rVV10 potentials and edges of a bulk crystal in our DFT code (8 atoms): 9 s on 16 vCPUs (AMD EPYC).", "HSE06 band edges of a bulk crystal in our DFT code (8 atoms): 10 s on 16 vCPUs (Intel Xeon).", "r²SCAN+rVV10 relaxation of a slab in our DFT code, 7 runs (64 to 208 atoms): 119 to 1,529 s each on 16 vCPUs (AMD EPYC).", "r²SCAN+rVV10 single point of a slab in our DFT code, 7 runs (64 to 208 atoms): 32 to 406 s each on 16 vCPUs (AMD EPYC, Intel Xeon)."]}